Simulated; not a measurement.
{"formula": "La2GeO2S3", "space_group": "Pnma", "property": "effective masses", "method": {"name": "r²SCAN without spin–orbit coupling or phonons, as the bare bands' conductivity masses, averaged over each edge's carriers at 300 K", "program": "The DFT code and BoltzTraP2 26.3.1", "known_error": "In our tests against HSE06 with spin–orbit coupling, r²SCAN's mean masses were 8% off for the electrons of 12 semiconductors and 13% off for the holes of nine, which were mostly too light."}, "notes": ["A carrier's mass is the harmonic mean over directions.", "The distance to the next band is the least at one k-point, among the states within 0.1 eV of the edge.", "Coordinates of k are in the reciprocal axes of the conventional cell.", "The remaining notes are on the crystal's structure and ground state.", "The gap in r²SCAN is typically 20 to 30% too narrow, by our tests."], "caution": "Some of these results are doubtful; see the notes after them.", "structure": {"cell": {"a": 5.839, "b": 18.302, "c": 5.919}, "sites": [["La", "8d", 0.2476, 0.066, 0.0032], ["Ge", "4c", 0.3496, 0.25, 0.4065], ["O", "8d", 0.0012, 0.001, 0.7484], ["S", "4c", 0.2374, 0.25, 0.0401], ["S", "8d", 0.2449, 0.1418, 0.5175]], "relaxed_in": "r²SCAN", "starting_structure": "a guess, made by putting other elements into another crystal's structure, and relaxing or resizing it with learned potentials"}, "values": {"electron_mass_mₑ": 1.5, "electron_masses_by_direction_mₑ": {"along a": 1.1, "along c": 1.5, "along b": 2.2}, "electron_density_of_states_mass_mₑ": 3.1, "effective_density_of_conduction_states_at_300_K_per_cm3": 1.4e+20, "conduction_bottom_at": "zone-boundary point k = (0.5, 0, 0.5)", "distance_to_the_next_conduction_band_eV": 0.0, "hole_mass_mₑ": 1.2, "hole_masses_by_direction_mₑ": {"along a": 0.91, "along c": 1.2, "along b": 1.6}, "hole_density_of_states_mass_mₑ": 1.7, "effective_density_of_valence_states_at_300_K_per_cm3": 5.3e+19, "valence_top_at": "Γ", "distance_to_the_next_valence_band_eV": 0.0}, "ground_state": {"method": "r²SCAN", "program": "dft", "energy_above_hull_meV_per_atom": 0, "magnetic_order": "none"}, "notes_on_the_results": {"notes": ["HSE06 puts the conduction bottom near k = (0.43, 0.08, 0.43), so the electrons' masses may differ from these."]}, "run_times": {"this_property": ["r²SCAN single point with band energies, 6 runs (32 atoms, 18 k-points): from 23 s (bands at 27 k-points) to 2.4 min (bands at 320 k-points) on 16 vCPUs (AMD EPYC), summing to 8.9 min.", "r²SCAN single point with band energies (32 atoms, 18 k-points, bands at 2 k-points): 26 s on 4 vCPUs (AMD EPYC).", "BoltzTraP2, band interpolation and Boltzmann transport (32 atoms, 12 bands, 625 irreducible k-points): 13 s on 4 vCPUs (Intel Xeon).", "Together these used 2.4 vCPU-hours."]}}